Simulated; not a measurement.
{"material": "P4/nmm ZrSiS(001) on C2/m Sc₂Si₂O₇(110)", "family": "metals on semiconductors and insulators", "design": {"substrate": "Sc2Si2O7", "film": "ZrSiS", "fit": 1}, "method": "One abrupt interface between two stoichiometric slabs in vacuum, at 0 K, with the film strained to the substrate. Indices are on the axes of each space group's standard setting. Each crystal was relaxed beforehand in r²SCAN+rVV10 in VASP. The learned potential PET-MAD ranked its faces and endings, and with D3 chose the arrangement, and but for magnetic metals and some other magnets set the film's thinning and inner displacements and each slab's far face, which DFT holds as they are. r²SCAN+rVV10 in our DFT code (PAW, 480 eV, dipole correction) relaxed up to 6 Å on each side of the interface, and the same atoms of each slab alone, for up to three pairs of endings. The values are those of the pair with the highest work of separation less the cost of its two cuts, which is the potential's less what the bare slabs gain in DFT. Band edges are those of the unstrained bulk crystals in HSE06, plus any spin–orbit shift from r²SCAN in VASP, lined up by the atoms' potentials in each slab's middle, and followed to the interface along any field there.", "check_against_measurements": {"summary": "The barriers were compared with published measurements on 249 pairs, whatever face was measured and with a pair's two barriers related by its measured gap, and were 0.45 eV off for electrons and 0.53 for holes (root mean square), with the largest misses on wide gaps. Their differences between two substrates under one metal beat predicting none, though for electrons only narrowly without the gaps of over 5 eV, but those between two metals on one substrate didn't: they were 0.44 eV off against 0.38, though 70% of those measured at 0.2 eV or more had the right sign. The works were compared with those of 62 pairs, mostly from liquid drops on ceramics or glass and then raised by 28% (the median by which the solid metals' calculated surface energies exceed their liquids' measured surface tensions), and were 0.76 J/m² too high on average, most of all on nitrides, SiC and diamond, and their differences were worse than predicting none (1.04 against 0.54 J/m²). The dipole is unchecked. Where two metals' barriers were calculated to differ by 0.65 eV or more, the measured difference was typically a third of that, so a ranking of metals is the calculation's, and may not hold in real contacts. The 25 electron barriers that were calculated at 0.6 eV or less, with 1.5 eV or more for holes, were 0.5 eV too low on average. About a fifth of the library was added after this comparison: most of its magnets, ordered alloys and semimetals, every crystal of over 24 atoms, and those with Pr, Nd or a noble gas. Eleven electron barriers with those metals, seven of them Cr's, were then 0.77 eV off, or 0.43 without Cr on BN, which was 2.2 eV too low. Three more were stopped unfinished.", "properties": {"electron barrier": {"bar": "missed, with an error in a change of substrate of 0.63 eV, against a bar of 0.40 and 1.31 for predicting no change", "least_change_taken_as_resolved": "0.65 eV"}, "hole barrier": {"bar": "missed, with an error in a change of substrate of 0.80 eV, against a bar of 0.40 and 1.71 for predicting no change", "least_change_taken_as_resolved": "0.8 eV"}}, "failed": {"a barrier's change between two metals on one substrate": "an error of 0.44 eV, against a bar of 0.40 and 0.38 for predicting no change", "work of separation": "an error in a change of 1.04 J/m², against a bar of 0.45 and 0.54 for predicting no change"}}, "known_limit": "Against measurements of liquid metals on crystals with a gap, this method's works of separation did worse than predicting no change. They are those of ideal, clean faces, and can be many times the measured ones, above all on diamond, SiC and nitrides.", "warnings": ["Nothing tests how far the two crystals would react in time, or whether this interface could be grown. Other faces, endings or oxygen contents can give very different values."], "caution": "Some of these results are doubtful; see the notes after them.", "substrate": {"formula": "Sc2Si2O7", "space_group": "C2/m", "lattice_lengths_A": [6.513, 8.496, 4.681], "face": "(110)", "cells_in_the_ending": 1, "outer_planes_before_relaxing": "O₂, Sc at 0.4 Å, Si at 0.9 Å, O at 1.6 Å", "on_the_relaxed_bare_face": "each element's outermost atom lies at a depth of 0.0 Å for O, 0.7 Å for Sc and 0.9 Å for Si", "hse06_gap_eV": 6.39, "r2scan_rvv10_gap_without_spin_orbit_coupling_eV": 4.94, "spin_orbit_coupling_included": false, "bare_ionisation_energy_eV": 8.66, "bare_electron_affinity_eV": 2.27}, "film": {"formula": "ZrSiS", "space_group": "P4/nmm", "lattice_lengths_A": [3.544, 3.544, 8.116], "face": "(001)", "cells_in_the_ending": 1, "outer_planes_before_relaxing": "S, Zr at 0.9 Å", "on_the_relaxed_bare_face": "each element's outermost atom lies at a depth of 0.0 Å for S, 1.0 Å for Zr and 3.1 Å for Si", "note": "The lattice lengths are the unstrained crystal's, and the bare levels the strained film's.", "bare_work_function_eV": 4.81}, "fit": "8 cells of ZrSiS(001) on 4 of Sc₂Si₂O₇(110), with [1-10] along [1-14], in 99.3 Å² and 272 atoms; the film is strained by +3.6% and −4.6% in the plane and +0.6% along its normal", "values": {"electron_barrier_eV": 2.63, "hole_barrier_eV": 3.76, "work_of_separation_J_per_m2": 0.3, "shortest_distance_across_A": 2.9, "interface_dipole_eV": -0.1}, "standard_errors": {}, "definitions": {"electron_barrier_eV": "The substrate's conduction edge less the Fermi level.", "hole_barrier_eV": "The Fermi level less the substrate's valence edge.", "work_of_separation_J_per_m2": "The energy to part the interface into two relaxed slabs, with the film still strained.", "shortest_distance_across_A": "The shortest distance between an atom of the substrate and one of the film.", "interface_dipole_eV": "How far joining raises the film's levels against the substrate's, from where a common vacuum level puts them."}, "search": ["the learned potential PET-MAD, with D3's dispersion, relaxed 32 placings, and has a work of separation of 0.30 J/m² for this one", "Sc₂Si₂O₇ ends, before relaxing and in one cell of its face, in O₂, Sc at 0.4 Å, Si at 0.9 Å, O at 1.6 Å", "ZrSiS ends, before relaxing and in one cell of its face, in S, Zr at 0.9 Å"], "other_endings": [], "bonding": "shortest distance across 2.90 Å (S–O, the film's atom first); contacts within 1.17 times their covalent radii and 0.7 Å of both atoms' shortest: none", "structure": {"cell_A": [[8.645, 5.304, 0.0], [-1.433, 10.609, 0.0], [0.0, 0.0, 50.4]], "symbols": "O O Sc Si O O O Si Sc O O O O Sc Si O O O Si Sc O O O O Sc Si O O O Si Sc O O O O Sc Si O O O Si Sc O O O O Sc Si O O O Si Sc O O O O Sc Si O O O Si Sc O O O O Sc Si O O O Si Sc O O O O Sc Si O O O Si Sc O O O O Sc Si O O O Si Sc O O O O Sc Si O O O Si Sc O O O O Sc Si O O O Si Sc O O O O Sc Si O O O Si Sc O O O O Sc Si O O O Si Sc O O O O Sc Si O O O Si Sc O O O O Sc Si O O O Si Sc O O O O Sc Si O O O Si Sc O O S Zr Si Si Zr S S Zr Si Si Zr S S Zr Si Si Zr S S Zr Si Si Zr S S Zr Si Si Zr S S Zr Si Si Zr S S Zr Si Si Zr S S Zr Si Si Zr S S Zr Si Si Zr S S Zr Si Si Zr S S Zr Si Si Zr S S Zr Si Si Zr S S Zr Si Si Zr S S Zr Si Si Zr S S Zr Si Si Zr S S Zr Si Si Zr S", "substrate_atoms": 176, "positions_from_the_learned_potential_A": [[1.19, 10.9, 7.27], [8.25, 7.9, 7.04], [1.03, 3.84, 7.71], [1.95, 12.18, 7.92], [2.28, 2.56, 8.68], [2.92, 11.62, 9.12], [0.39, 4.14, 9.57], [-0.5, 5.33, 10.26], [1.8, 2.89, 10.7], [2.92, 4.66, 11.04], [1.13, 0.98, 11.21], [3.19, 2.13, 12.19], [0.66, 3.8, 12.2], [1.1, 10.81, 12.63], [4.12, 3.16, 13.06], [3.19, 4.28, 13.8], [0.19, 2.3, 14.2], [0.44, 10.94, 14.6], [0.94, 1.45, 15.34], [2.53, 4.41, 15.77], [2.97, 11.41, 16.2], [1.87, 2.48, 16.2], [3.91, 3.63, 17.28], [1.38, 5.3, 17.28], [1.81, 12.31, 17.71], [0.16, 4.66, 18.15], [-0.05, 0.47, 18.89], [0.91, 3.8, 19.29], [2.59, 1.83, 19.69], [1.66, 2.95, 20.43], [2.53, 11.21, 20.86], [0.44, 2.3, 21.28], [2.58, 3.96, 21.31], [-0.03, 5.14, 22.26], [1.44, 12.06, 22.43], [4.01, 3.22, 22.76], [0.18, 11.38, 23.2], [0.73, 1.95, 23.9], [1.39, 5.09, 24.38], [3.52, 3.6, 24.73], [2.39, 4.52, 25.53], [0.07, 2.27, 25.75], [1.58, 3.42, 26.39], [2.43, 11.15, 26.15], [1.91, 5.59, 7.27], [7.53, 13.2, 7.04], [0.31, 9.14, 7.71], [2.67, 6.87, 7.92], [1.56, 7.86, 8.68], [3.63, 6.32, 9.12], [-0.33, 9.45, 9.57], [-1.22, 10.63, 10.26], [1.08, 8.19, 10.7], [2.2, 9.96, 11.04], [0.41, 6.28, 11.21], [2.48, 7.43, 12.19], [-0.06, 9.11, 12.2], [1.81, 5.5, 12.63], [3.41, 8.46, 13.06], [2.48, 9.58, 13.8], [-0.53, 7.61, 14.2], [1.15, 5.64, 14.6], [0.22, 6.76, 15.34], [1.81, 9.71, 15.77], [3.69, 6.11, 16.2], [1.15, 7.78, 16.2], [3.19, 8.93, 17.28], [0.66, 10.61, 17.28], [2.53, 7.0, 17.71], [-0.56, 9.96, 18.15], [-0.77, 5.78, 18.89], [0.19, 9.11, 19.29], [1.87, 7.14, 19.69], [0.94, 8.26, 20.43], [3.25, 5.91, 20.86], [-0.28, 7.62, 21.3], [1.88, 9.26, 21.31], [-0.76, 10.43, 22.26], [2.15, 6.75, 22.47], [3.26, 8.52, 22.81], [0.87, 6.09, 23.23], [-0.02, 7.26, 23.95], [0.75, 10.35, 24.3], [2.79, 8.8, 24.88], [1.68, 9.84, 25.55], [-0.66, 7.56, 25.84], [0.7, 8.9, 26.46], [3.11, 5.78, 26.25], [6.59, 5.59, 7.27], [3.57, 7.9, 7.04], [4.99, 9.14, 7.71], [7.35, 6.87, 7.92], [6.24, 7.86, 8.68], [8.31, 6.32, 9.12], [4.35, 9.45, 9.57], [3.46, 10.63, 10.26], [5.76, 8.19, 10.7], [6.88, 9.96, 11.04], [5.1, 6.28, 11.21], [7.16, 7.43, 12.19], [4.62, 9.11, 12.2], [6.5, 5.5, 12.63], [8.09, 8.46, 13.06], [7.16, 9.58, 13.8], [4.16, 7.61, 14.2], [5.83, 5.64, 14.6], [4.91, 6.76, 15.34], [6.5, 9.71, 15.77], [8.37, 6.11, 16.2], [5.83, 7.78, 16.2], [7.87, 8.93, 17.28], [5.34, 10.61, 17.28], [7.21, 7.0, 17.71], [4.12, 9.96, 18.15], [3.91, 5.78, 18.89], [4.87, 9.11, 19.29], [6.55, 7.14, 19.69], [5.62, 8.26, 20.43], [7.93, 5.91, 20.86], [4.4, 7.63, 21.3], [6.55, 9.27, 21.3], [3.92, 10.44, 22.33], [6.83, 6.76, 22.44], [7.96, 8.53, 22.76], [5.57, 6.07, 23.18], [4.67, 7.21, 23.93], [5.4, 10.44, 24.42], [7.51, 8.88, 24.76], [6.39, 9.83, 25.56], [4.07, 7.49, 25.81], [5.53, 8.73, 26.39], [7.78, 5.85, 26.08], [5.87, 10.9, 7.27], [2.85, 13.2, 7.04], [5.71, 3.84, 7.71], [6.63, 12.18, 7.92], [5.53, 13.17, 8.68], [7.6, 11.62, 9.12], [5.07, 4.14, 9.57], [4.18, 5.33, 10.26], [5.04, 13.5, 10.7], [6.16, 15.27, 11.04], [4.38, 11.59, 11.21], [6.44, 12.74, 12.19], [5.34, 3.8, 12.2], [5.78, 10.81, 12.63], [7.37, 13.77, 13.06], [6.44, 14.89, 13.8], [3.44, 12.91, 14.2], [5.12, 10.94, 14.6], [4.19, 12.06, 15.34], [5.78, 15.02, 15.77], [7.65, 11.41, 16.2], [5.12, 13.09, 16.2], [7.16, 14.24, 17.28], [6.06, 5.3, 17.28], [6.5, 12.31, 17.71], [4.84, 4.66, 18.15], [3.19, 11.08, 18.89], [5.59, 3.8, 19.29], [5.83, 12.44, 19.69], [4.91, 13.56, 20.43], [7.21, 11.21, 20.86], [3.69, 12.9, 21.28], [5.83, 14.57, 21.31], [4.66, 5.13, 22.2], [6.11, 12.05, 22.46], [7.23, 13.82, 22.8], [4.84, 11.41, 23.26], [3.96, 12.59, 23.96], [6.11, 5.0, 24.26], [6.72, 14.1, 24.84], [7.05, 4.53, 25.51], [3.25, 12.95, 25.82], [4.68, 14.23, 26.47], [7.16, 11.06, 26.29], [1.88, 1.78, 43.36], [4.04, 3.1, 42.4], [2.25, 12.05, 40.22], [2.24, 3.43, 40.25], [1.88, 1.78, 38.07], [4.04, 3.1, 37.18], [1.88, 1.78, 35.18], [4.04, 3.1, 34.29], [2.25, 12.06, 32.11], [2.24, 3.44, 32.12], [1.88, 1.77, 29.97], [4.04, 3.07, 28.9], [2.61, 5.09, 43.36], [4.77, 6.42, 42.4], [4.4, 4.76, 40.22], [2.97, 6.75, 40.25], [2.61, 5.09, 38.07], [4.77, 6.42, 37.18], [2.6, 5.09, 35.18], [4.77, 6.42, 34.29], [4.4, 4.76, 32.08], [2.96, 6.74, 32.13], [2.6, 5.09, 29.91], [4.76, 6.46, 28.94], [3.33, 8.41, 43.36], [5.49, 9.73, 42.4], [5.13, 8.07, 40.22], [3.69, 10.06, 40.25], [3.33, 8.41, 38.07], [5.49, 9.73, 37.18], [3.33, 8.41, 35.18], [5.49, 9.73, 34.29], [5.12, 8.07, 32.12], [3.69, 10.07, 32.15], [3.32, 8.41, 29.99], [5.47, 9.76, 29.09], [4.05, 11.72, 43.36], [6.21, 13.05, 42.4], [5.85, 11.39, 40.22], [4.41, 13.38, 40.25], [4.05, 11.72, 38.07], [6.21, 13.05, 37.18], [4.05, 11.72, 35.18], [6.21, 13.05, 34.29], [5.85, 11.4, 32.11], [4.42, 13.39, 32.12], [4.05, 11.72, 29.97], [6.26, 13.05, 28.96], [6.21, 4.43, 43.36], [8.37, 5.76, 42.4], [6.57, 14.71, 40.22], [6.57, 6.08, 40.25], [6.21, 4.43, 38.07], [8.37, 5.75, 37.18], [6.2, 4.43, 35.18], [8.37, 5.75, 34.29], [6.57, 14.7, 32.09], [6.56, 6.08, 32.12], [6.21, 4.43, 29.89], [8.39, 5.77, 29.03], [6.93, 7.74, 43.36], [0.44, 3.77, 42.4], [0.08, 2.11, 40.22], [7.29, 9.4, 40.25], [6.93, 7.74, 38.07], [0.44, 3.76, 37.18], [6.93, 7.74, 35.18], [0.44, 3.76, 34.29], [0.08, 2.11, 32.11], [7.28, 9.4, 32.15], [6.91, 7.75, 29.98], [0.38, 3.74, 29.03], [7.65, 11.06, 43.36], [1.17, 7.08, 42.4], [0.8, 5.42, 40.22], [-0.64, 7.41, 40.25], [7.65, 11.06, 38.07], [1.17, 7.08, 37.18], [7.65, 11.06, 35.18], [1.16, 7.08, 34.29], [0.8, 5.42, 32.1], [-0.63, 7.41, 32.13], [7.64, 11.05, 29.96], [1.15, 7.06, 28.98], [-0.27, 9.07, 43.36], [1.89, 10.4, 42.4], [1.53, 8.74, 40.22], [0.09, 10.73, 40.25], [-0.27, 9.07, 38.07], [1.89, 10.4, 37.18], [-0.27, 9.07, 35.18], [1.89, 10.39, 34.29], [1.52, 8.73, 32.11], [0.09, 10.73, 32.14], [-0.26, 9.07, 29.95], [1.9, 10.39, 29.07]], "relaxed_positions_A": [[1.19, 10.9, 7.27], [8.25, 7.9, 7.04], [1.03, 3.84, 7.71], [1.95, 12.18, 7.92], [2.28, 2.56, 8.68], [2.92, 11.62, 9.12], [0.39, 4.14, 9.57], [-0.5, 5.33, 10.26], [1.8, 2.89, 10.7], [2.92, 4.66, 11.04], [1.13, 0.98, 11.21], [3.19, 2.13, 12.19], [0.66, 3.8, 12.2], [1.1, 10.81, 12.63], [4.12, 3.16, 13.06], [3.19, 4.28, 13.8], [0.19, 2.3, 14.2], [0.44, 10.94, 14.6], [0.94, 1.45, 15.34], [2.53, 4.41, 15.77], [2.97, 11.41, 16.2], [1.87, 2.48, 16.2], [3.91, 3.63, 17.28], [1.38, 5.3, 17.28], [1.81, 12.31, 17.71], [0.16, 4.66, 18.15], [-0.05, 0.47, 18.89], [0.91, 3.8, 19.29], [2.59, 1.83, 19.69], [1.66, 2.95, 20.43], [2.53, 11.21, 20.86], [0.44, 2.3, 21.28], [2.59, 3.96, 21.3], [-0.03, 5.14, 22.25], [1.43, 12.07, 22.43], [4.01, 3.22, 22.76], [0.18, 11.37, 23.2], [0.73, 1.93, 23.91], [1.39, 5.06, 24.36], [3.53, 3.6, 24.73], [2.39, 4.51, 25.52], [0.06, 2.26, 25.76], [1.59, 3.4, 26.38], [2.42, 11.14, 26.13], [1.91, 5.59, 7.27], [7.53, 13.2, 7.04], [0.31, 9.14, 7.71], [2.67, 6.87, 7.92], [1.56, 7.86, 8.68], [3.63, 6.32, 9.12], [-0.33, 9.45, 9.57], [-1.22, 10.63, 10.26], [1.08, 8.19, 10.7], [2.2, 9.96, 11.04], [0.41, 6.28, 11.21], [2.48, 7.43, 12.19], [-0.06, 9.11, 12.2], [1.81, 5.5, 12.63], [3.41, 8.46, 13.06], [2.48, 9.58, 13.8], [-0.53, 7.61, 14.2], [1.15, 5.64, 14.6], [0.22, 6.76, 15.34], [1.81, 9.71, 15.77], [3.69, 6.11, 16.2], [1.15, 7.78, 16.2], [3.19, 8.93, 17.28], [0.66, 10.61, 17.28], [2.53, 7.0, 17.71], [-0.56, 9.96, 18.15], [-0.77, 5.78, 18.89], [0.19, 9.11, 19.29], [1.87, 7.14, 19.69], [0.94, 8.26, 20.43], [3.25, 5.91, 20.86], [-0.28, 7.62, 21.3], [1.88, 9.26, 21.31], [-0.76, 10.43, 22.25], [2.15, 6.75, 22.47], [3.27, 8.52, 22.81], [0.87, 6.09, 23.23], [-0.02, 7.25, 23.95], [0.76, 10.31, 24.27], [2.81, 8.79, 24.87], [1.68, 9.83, 25.53], [-0.65, 7.55, 25.84], [0.71, 8.89, 26.44], [3.09, 5.77, 26.23], [6.59, 5.59, 7.27], [3.57, 7.9, 7.04], [4.99, 9.14, 7.71], [7.35, 6.87, 7.92], [6.24, 7.86, 8.68], [8.31, 6.32, 9.12], [4.35, 9.45, 9.57], [3.46, 10.63, 10.26], [5.76, 8.19, 10.7], [6.88, 9.96, 11.04], [5.1, 6.28, 11.21], [7.16, 7.43, 12.19], [4.62, 9.11, 12.2], [6.5, 5.5, 12.63], [8.09, 8.46, 13.06], [7.16, 9.58, 13.8], [4.16, 7.61, 14.2], [5.83, 5.64, 14.6], [4.91, 6.76, 15.34], [6.5, 9.71, 15.77], [8.37, 6.11, 16.2], [5.83, 7.78, 16.2], [7.87, 8.93, 17.28], [5.34, 10.61, 17.28], [7.21, 7.0, 17.71], [4.12, 9.96, 18.15], [3.91, 5.78, 18.89], [4.87, 9.11, 19.29], [6.55, 7.14, 19.69], [5.62, 8.26, 20.43], [7.93, 5.91, 20.86], [4.4, 7.63, 21.3], [6.56, 9.27, 21.3], [3.92, 10.44, 22.32], [6.83, 6.77, 22.44], [7.97, 8.53, 22.76], [5.57, 6.06, 23.18], [4.67, 7.2, 23.94], [5.41, 10.41, 24.41], [7.52, 8.88, 24.75], [6.4, 9.81, 25.55], [4.08, 7.49, 25.82], [5.55, 8.71, 26.39], [7.76, 5.85, 26.07], [5.87, 10.9, 7.27], [2.85, 13.2, 7.04], [5.71, 3.84, 7.71], [6.63, 12.18, 7.92], [5.53, 13.17, 8.68], [7.6, 11.62, 9.12], [5.07, 4.14, 9.57], [4.18, 5.33, 10.26], [5.04, 13.5, 10.7], [6.16, 15.27, 11.04], [4.38, 11.59, 11.21], [6.44, 12.74, 12.19], [5.34, 3.8, 12.2], [5.78, 10.81, 12.63], [7.37, 13.77, 13.06], [6.44, 14.89, 13.8], [3.44, 12.91, 14.2], [5.12, 10.94, 14.6], [4.19, 12.06, 15.34], [5.78, 15.02, 15.77], [7.65, 11.41, 16.2], [5.12, 13.09, 16.2], [7.16, 14.24, 17.28], [6.06, 5.3, 17.28], [6.5, 12.31, 17.71], [4.84, 4.66, 18.15], [3.19, 11.08, 18.89], [5.59, 3.8, 19.29], [5.83, 12.44, 19.69], [4.91, 13.56, 20.43], [7.21, 11.21, 20.86], [3.7, 12.9, 21.28], [5.84, 14.57, 21.31], [4.66, 5.13, 22.2], [6.1, 12.06, 22.46], [7.23, 13.82, 22.8], [4.84, 11.4, 23.26], [3.96, 12.58, 23.96], [6.12, 4.97, 24.23], [6.74, 14.1, 24.83], [7.04, 4.52, 25.5], [3.25, 12.94, 25.82], [4.68, 14.22, 26.46], [7.16, 11.05, 26.28], [1.88, 1.78, 43.41], [4.04, 3.11, 42.45], [2.24, 12.06, 40.26], [2.24, 3.43, 40.3], [1.88, 1.78, 38.11], [4.04, 3.1, 37.22], [1.88, 1.78, 35.22], [4.04, 3.1, 34.33], [2.24, 12.06, 32.13], [2.24, 3.44, 32.15], [1.88, 1.77, 29.98], [4.04, 3.07, 28.89], [2.6, 5.09, 43.41], [4.76, 6.42, 42.45], [4.4, 4.76, 40.26], [2.96, 6.75, 40.3], [2.6, 5.09, 38.11], [4.76, 6.42, 37.22], [2.6, 5.09, 35.22], [4.76, 6.42, 34.33], [4.4, 4.76, 32.09], [2.96, 6.74, 32.15], [2.59, 5.09, 29.93], [4.76, 6.46, 28.93], [3.32, 8.41, 43.41], [5.49, 9.74, 42.45], [5.12, 8.08, 40.26], [3.68, 10.07, 40.3], [3.32, 8.41, 38.11], [5.49, 9.73, 37.22], [3.32, 8.41, 35.22], [5.48, 9.73, 34.33], [5.12, 8.07, 32.13], [3.68, 10.07, 32.18], [3.32, 8.41, 30.0], [5.46, 9.76, 29.09], [4.05, 11.73, 43.41], [6.21, 13.05, 42.45], [5.85, 11.39, 40.26], [4.41, 13.38, 40.3], [4.05, 11.72, 38.11], [6.21, 13.05, 37.22], [4.04, 11.72, 35.22], [6.21, 13.05, 34.33], [5.85, 11.4, 32.13], [4.41, 13.4, 32.14], [4.04, 11.72, 29.99], [6.27, 13.05, 28.96], [6.2, 4.43, 43.41], [8.36, 5.76, 42.45], [6.57, 14.71, 40.26], [6.56, 6.09, 40.3], [6.2, 4.43, 38.11], [8.36, 5.76, 37.22], [6.2, 4.43, 35.22], [8.36, 5.76, 34.33], [6.57, 14.71, 32.11], [6.56, 6.08, 32.15], [6.21, 4.43, 29.91], [8.39, 5.77, 29.03], [6.92, 7.75, 43.41], [0.44, 3.77, 42.45], [0.08, 2.11, 40.26], [7.28, 9.4, 40.3], [6.92, 7.75, 38.11], [0.44, 3.77, 37.22], [6.92, 7.75, 35.22], [0.44, 3.77, 34.33], [0.08, 2.11, 32.13], [7.28, 9.4, 32.17], [6.91, 7.75, 29.99], [0.37, 3.75, 29.03], [7.65, 11.06, 43.41], [1.16, 7.08, 42.45], [0.8, 5.42, 40.26], [-0.64, 7.41, 40.3], [7.65, 11.06, 38.11], [1.16, 7.08, 37.22], [7.64, 11.06, 35.22], [1.16, 7.08, 34.33], [0.8, 5.42, 32.11], [-0.64, 7.41, 32.16], [7.64, 11.06, 29.97], [1.16, 7.06, 28.99], [-0.28, 9.07, 43.41], [1.89, 10.4, 42.45], [1.52, 8.74, 40.26], [0.08, 10.73, 40.3], [-0.28, 9.07, 38.11], [1.88, 10.4, 37.22], [-0.28, 9.07, 35.22], [1.88, 10.4, 34.33], [1.52, 8.74, 32.13], [0.08, 10.73, 32.17], [-0.26, 9.07, 29.97], [1.9, 10.39, 29.07]], "largest_force_eV_per_A": 0.078}, "notes_on_the_results": {"warnings": ["ZrSiS has few states at its Fermi level, which its faces, strain or doping can therefore move, and it's calculated without spin–orbit coupling."]}, "run_times": ["structure search with the learned potential PET-MAD and D3 (272 atoms): 755 s on 16 vCPUs (AMD EPYC).", "r²SCAN+rVV10 potentials and edges of a bulk crystal in our DFT code (11 atoms): 5 s on 16 vCPUs (AMD EPYC).", "HSE06 band edges of a bulk crystal in our DFT code (11 atoms): 7 s on 16 vCPUs (AMD EPYC).", "r²SCAN+rVV10 relaxation of a slab in our DFT code, 3 runs (96 to 272 atoms): 123 to 664 s each on 16 vCPUs (Intel Xeon).", "r²SCAN+rVV10 single point of a slab in our DFT code, 2 runs (176 to 272 atoms): 146 to 849 s each on 60 vCPUs (AMD EPYC, Intel Xeon).", "r²SCAN+rVV10 single point of a slab in our DFT code (96 atoms): 213 s on 16 vCPUs (Intel Xeon)."]}